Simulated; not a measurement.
{"formula": "Na3Ca2NbO6", "space_group": "Fddd", "property": "effective masses", "method": {"name": "r²SCAN without spin–orbit coupling or phonons, as the bare bands' conductivity masses, averaged over each edge's carriers at 300 K", "program": "The DFT code and BoltzTraP2 26.3.1", "known_error": "We have no test on bands as narrow as its holes', whose masses depend strongly on the functional, and whose real carriers often hop as small polarons, while in our tests the electrons' masses of 12 semiconductors were 8% off HSE06's."}, "notes": ["A carrier's mass is the harmonic mean over directions.", "The distance to the next band is the least at one k-point, among the states within 0.1 eV of the edge.", "Coordinates of k are in the reciprocal axes of the conventional cell.", "The remaining notes are on the crystal's structure and ground state.", "In a wide-gap oxide of Ti, V, Nb, Ta, Mo or W, the gap in r²SCAN is typically 0 to 15% below the measured edge of absorption, by our tests."], "values": {"electron_mass_mₑ": 1.8, "electron_masses_by_direction_mₑ": {"along a": 1.1, "along c": 2.3, "along b": 3.0}, "electron_density_of_states_mass_mₑ": 1.8, "effective_density_of_conduction_states_at_300_K_per_cm3": 6.1e+19, "conduction_bottom_at": "Γ", "distance_to_the_next_conduction_band_eV": 0.13, "hole_mass_mₑ": 4.3, "hole_masses_by_direction_mₑ": {"along c": 2.9, "along a": 3.8, "along b": 12}, "hole_density_of_states_mass_mₑ": 7.6, "effective_density_of_valence_states_at_300_K_per_cm3": 5.2e+20, "valence_top_at": "zone-boundary point k = (0, 1, 1)", "distance_to_the_next_valence_band_eV": 0.0}, "structure": {"origin_choice": 2, "cell": {"a": 6.573, "b": 9.45, "c": 19.595}, "sites": [["Na", "8a", 0.125, 0.125, 0.125], ["Na", "16g", 0.125, 0.125, 0.2885], ["Ca", "16g", 0.125, 0.125, 0.4557], ["Nb", "8b", 0.125, 0.125, 0.625], ["O", "16f", 0.125, 0.412, 0.125], ["O", "32h", 0.0911, 0.3711, 0.8012]], "relaxed_in": "r²SCAN", "starting_structure": "a guess, made by putting other elements into another crystal's structure, and relaxing or resizing it with learned potentials"}, "ground_state": {"method": "r²SCAN", "program": "dft", "energy_above_hull_meV_per_atom": 0, "magnetic_order": "none"}, "notes_on_the_results": {"notes": ["Two bands meet at the valence top, to within 5 meV."]}, "run_times": {"this_property": ["r²SCAN single point with band energies, 5 runs (24 atoms, 32 k-points): from 8 s (bands at 40 k-points) to 91 s (bands at 320 k-points) on 16 vCPUs, summing to 2.9 min.", "r²SCAN single point with band energies (24 atoms, 32 k-points, bands at 1 k-point): 11 s on 4 vCPUs (Intel Xeon).", "BoltzTraP2, band interpolation and Boltzmann transport (24 atoms, 16 bands, 447 irreducible k-points): 7 s on 4 vCPUs (Intel Xeon).", "Together these used 47 vCPU-minutes."]}}